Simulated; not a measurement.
{"title": "Diffusion of Ir through TiB₂, as an interstitial", "series": ["Guests in TiB₂, between the sites", "Ir in conducting borides, oxides and phosphides, between the sites"], "method": "Plane-wave PAW DFT in our DFT code, in a neutral periodic cell of the ideal crystal, of fixed size, at 0 K, with no zero-point energy or spin–orbit coupling. The learned potential PET-OMat-S 1.0 proposed starting structures, and gives none of the values. r²SCAN relaxed them with quicker settings: a 2×2×2 k-mesh, a smearing of 0.2 eV, coarser grids, larger cores for a host's late metals, and plane waves that fade out around 390 eV. r²SCAN's energies are single points at those structures, on a 6×6×5 mesh (interpolated from a coarser one) with that cutoff at 570 eV and a search for lower electronic and magnetic states, and are extrapolated from a smearing of 0.1 eV to none. PBEsol, RPBE and optB86b-vdW gave single points on the coarse mesh, with spin only where r²SCAN has moments and with those structures stretched to each one's own lattice, and take r²SCAN's correction for the mesh.", "search": "The potential found 13 forms and tried 73 paths between them. r²SCAN then made 19 relaxations, screened the saddles that could matter by single points, and made 14 climbing-image elastic bands, from bent starts. No saddle's vibrations were calculated. The search lets the guest push out a host atom that stays near, but adds no other defect to the ideal crystal. This is diffusion through the perfect lattice, while in a real film grain boundaries are often much faster.", "definitions": "The migration barrier is the highest saddle of the lowest path found on which the guest can travel without end, over the defect's lowest form. The highest saddle over the guest's own element is the solution energy plus the barrier. The guest comes from face-centred cubic Ir. A relaxation volume is by how much the defect would swell the crystal at a fixed shape (which the bulk modulus also assumes), and directions are on the conventional cell's three axes.", "known_errors": "Interstitials' barriers in compounds haven't been checked against measurements. In tests, a final mesh 1.6 times as dense moved 9 barriers by 0.01 eV on average (0.4% of their size, and 0.03 eV at most), and 21 vacancies' formation energies by 0.03 eV on average (1.4% of their size, and 0.13 eV at most). Cells of twice the size moved 14 barriers by 0.09 eV on average (3.0% of their size, and 0.39 eV at most), and 12 vacancies' formation energies by 0.07 eV on average (2.3% of their size, and 0.29 eV at most). VASP in our DFT code's place moved 7 barriers by 0.01 eV on average (0.3% of their size, and 0.02 eV at most), and 4 vacancies' formation energies by 0.01 eV on average (0.3% of their size, and 0.02 eV at most). The search can miss a lower path or form. Of 53 routes that a test searched again, twice as hard and with other potentials, 4 ended with a saddle or a resting form over 0.1 eV lower, and 2 with one that much higher, by up to 23% of the barrier. ", "host": {"name": "TiB₂", "structure": "AlB₂ type", "space_group": "P6/mmm (191)", "r²SCAN lattice constants, Å": [3.025, 3.025, 3.222], "r²SCAN bulk modulus, GPa": 263, "supercell": "192 sites, at least 12.1 Å from their images", "formation energy, eV per atom": {"r²SCAN": -1.12, "PBEsol": -1.13, "RPBE": -1.04, "optB86b-vdW": -1.1}, "r²SCAN mean Bader charges, e": {"Ti": 1.54, "B": -0.77}, "r²SCAN chemical potentials, in eV from the pure elements'": {"Ti-rich": {"Ti": 0.0, "B": -1.68}, "B-rich": {"Ti": -3.36, "B": 0.0}}}, "values": {"migration barrier, eV": {"r²SCAN": 1.73, "PBEsol": 1.72, "RPBE": 1.69, "optB86b-vdW": 1.63}, "solution energy, eV": {"r²SCAN": 10.09, "PBEsol": 10.15, "RPBE": 9.66, "optB86b-vdW": 9.98}, "highest saddle over the guest's own element, eV": {"r²SCAN": 11.82, "PBEsol": 11.88, "RPBE": 11.34, "optB86b-vdW": 11.61}, "directions": "That barrier is for travel within the (0 0 1) plane or any equivalent.", "migration barrier in all three dimensions (an upper bound), eV": {"r²SCAN": 2.97, "PBEsol": 2.84, "RPBE": 2.82, "optB86b-vdW": 2.8}, "with the guest never resting on a host atom's site": {"lowest such form over the lowest of all, eV": {"r²SCAN": 1.25, "PBEsol": 1.3, "RPBE": 1.25, "optB86b-vdW": 1.2}, "migration barrier from that form, eV": {"r²SCAN": 0.48, "PBEsol": 0.43, "RPBE": 0.43, "optB86b-vdW": 0.42}}, "agreement": "r²SCAN, PBEsol, RPBE and optB86b-vdW put the migration barrier from 1.63 to 1.73 eV, a spread of 6% of r²SCAN's value."}, "rates": {"about": "Each is log₁₀ of a rate in s⁻¹, as ν exp(−E/kT) with that functional's energy. ν is 2.3 THz, the frequency in a sine-shaped well of the limiting hop's r²SCAN height, length and mass. That leaves out the entropy and the number of equivalent hops, which can add two or more decades, and an error of 0.1 eV is 0.75 decades at 400 °C.", "one interstitial's passages over the highest saddle": {"100 °C": {"r²SCAN": -11.1, "PBEsol": -10.9, "RPBE": -10.4, "optB86b-vdW": -9.6}, "400 °C": {"r²SCAN": -0.6, "PBEsol": -0.5, "RPBE": -0.3, "optB86b-vdW": 0.2}, "800 °C": {"r²SCAN": 4.2, "PBEsol": 4.3, "RPBE": 4.4, "optB86b-vdW": 4.7}}}, "the lowest form, in r²SCAN": {"form": "The guest is on a site of B, 0.06 Å from its centre. An atom of B (2.0 Å from the guest) lies off the sites, 1.69 Å from an atom of B.", "guest's nearest atoms' distances, Å": {"B": [1.97, 1.98, 1.98, 1.99], "Ti": [2.49, 2.52, 2.52, 2.53]}, "guest's Bader charge, e": -1.61, "guest's Bader volume, Å³": 16.6, "guest's moment, μB": 0.0, "relaxation volume, Å³": 26.7, "atoms around the guest (x y z from it, Å)": "B -1.71 0.99 0.08; B 0.00 -1.98 0.07; B 1.71 0.99 0.07; B -1.06 0.61 -1.57; Ti 1.63 -0.94 -1.63; Ti -1.56 -0.93 1.74; Ti 0.03 1.82 1.74; Ti 1.60 -0.92 1.73; Ti 0.21 2.07 -1.61; Ti -1.69 -1.22 -1.61; B -3.09 -0.03 0.10; B -1.51 2.69 0.10; B 1.55 -2.68 0.06; B 3.10 0.00 0.06; B 0.00 0.00 -3.11; B 1.59 2.68 0.10; B -1.53 -2.72 0.10; B 0.02 -0.01 3.28"}, "the highest saddle, in r²SCAN": {"on a hop in which": "the guest moves 1.52 Å", "guest's nearest atoms' distances, Å": {"B": [1.96, 1.96, 2.27, 2.27], "Ti": [2.1, 2.1]}, "guest's Bader charge, e": -1.05, "guest's Bader volume, Å³": 15.1, "guest's moment, μB": 0.0, "relaxation volume, Å³": 26.7, "atoms around the guest (x y z from it, Å)": "B -0.91 0.53 -1.65; B 0.91 -0.53 -1.65; Ti -1.01 -1.76 0.54; Ti 1.01 1.76 0.54; B 0.78 -0.45 2.08; B -0.78 0.45 2.08; Ti -2.28 1.32 0.38; Ti 2.28 -1.32 0.38; B -2.30 -0.45 -1.30; B -0.76 2.22 -1.30; B 0.76 -2.22 -1.30; B 2.30 0.46 -1.30; B -2.30 -0.47 2.06; B 0.74 -2.23 2.06; B -0.74 2.23 2.06; B 2.30 0.47 2.06; Ti -0.77 -1.33 -2.92; Ti 0.77 1.33 -2.92; B -2.29 -2.21 -1.27; B -0.77 -3.09 -1.27; B 0.77 3.09 -1.27; B 2.29 2.21 -1.27"}, "path": {"about": "Energies here are r²SCAN's with the quicker settings, over form A, which is the lowest with the final ones. These hops can be repeated without end, and each round advances the guest by 1.51 Å along [1 0 0] on average.", "forms": {"A": {"energy, eV": 0.0, "form": "The guest is on a site of B, 0.06 Å from its centre. An atom of B (2.0 Å from the guest) lies off the sites, 1.69 Å from an atom of B."}, "B": {"energy, eV": 1.3, "form": "The guest lies off the sites, 1.38 Å from the nearest."}}, "hops": [{"from": "B", "to": "B", "in which": "the guest moves 1.52 Å", "top, eV": 1.77}]}, "run_times": ["r²SCAN relaxation of the perfect supercell, in our DFT code (192 atoms): 76 s on 16 vCPUs (AMD EPYC).", "r²SCAN single points at the full cutoff, on the fine mesh with a search for lower electronic states, and on the coarse mesh, in our DFT code, 6 runs (192 to 193 atoms): 38 to 48 s each on one H100.", "single points in PBEsol, RPBE, optB86b-vdW, in our DFT code, 2 runs (192 to 193 atoms): 11 to 33 s each on one H100.", "relaxations of a reference crystal or molecule in each functional, in our DFT code, 8 runs (1 to 36 atoms): 8 to 83 s each on 8 vCPUs (AMD EPYC).", "a search for forms and paths with the learned potential PET-OMat-S 1.0, which only proposes structures (193 atoms): 2,703 s on 8 vCPUs (AMD EPYC).", "a stretch of the search for the lowest path, which is many r²SCAN relaxations and elastic bands, in our DFT code (193 atoms): 395 s on one H100."]}